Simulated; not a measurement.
{"formula": "Ba3Ge6O9N4", "space_group": "P3", "property": "elastic stiffness", "method": {"name": "r²SCAN, from the stresses under strains of about 1% with the atoms relaxed, at 0 K", "program": "dft", "known_error": "In our tests of r²SCAN on semiconductors and insulators without moments, the bulk modulus was typically 6% from the measured one (167 crystals), and the shear modulus 4%, mostly too high (57)."}, "notes": ["The constants are the independent ones, in Voigt's notation, with x along a and y in the plane of a and b.", "The first three moduli are a polycrystal's, as Hill's means of Reuss's and Voigt's bounds, and they give the sound speeds and the Debye temperature. The hydrostatic bulk modulus is a single crystal's, in the limit of zero pressure. The minimum conductivity is Cahill's estimate of what vibrations alone would carry in the same solid fully disordered, at high temperature, and isn't the crystal's.", "An elastically stable crystal can still have unstable vibrations.", "The remaining notes are on the crystal's structure and ground state.", "The gap in r²SCAN is typically 20 to 30% too narrow, by our tests."], "structure": {"cell": {"a": 7.54, "c": 6.974}, "sites": [["Ba", "1a", 0, 0, 0], ["Ba", "1b", "1/3", "2/3", 0.1364], ["Ba", "1c", "2/3", "1/3", 0.1728], ["Ge", "3d", 0.037, 0.7818, 0.4745], ["Ge", "3d", 0.4456, 0.0672, 0.6996], ["O", "3d", 0.0043, 0.3745, 0.9327], ["O", "3d", 0.1165, 0.42, 0.5178], ["O", "3d", 0.2935, 0.2886, 0.2378], ["N", "1a", 0, 0, 0.5334], ["N", "3d", 0.4197, 0.2936, 0.6432]], "relaxed_in": "r²SCAN", "starting_structure": "a guess, made by putting other elements into another crystal's structure, and relaxing or resizing it with learned potentials"}, "values": {"bulk_modulus_GPa": 75.6, "shear_modulus_GPa": 40.8, "young_modulus_GPa": 104, "poisson_ratio": 0.27, "elastically_stable": true, "elastic_constants_GPa": {"C11": 154, "C12": 51.1, "C13": 47.9, "C33": 95.9, "C44": 39.7, "C14": 5.7, "C15": -13.7}, "density_g_per_cm3": 5.07, "hydrostatic_bulk_modulus_GPa": 73.5, "bulk_modulus_bounds_GPa": [73.5, 77.6], "shear_modulus_bounds_GPa": [38.3, 43.4], "universal_anisotropy_index": 0.73, "bulk_over_shear_modulus": 1.85, "young_moduli_along_x_y_z_GPa": [116, 116, 73.6], "linear_compressibilities_along_x_y_z_per_TPa": [3.17, 3.17, 7.26], "longitudinal_sound_speed_km_per_s": 5.07, "transverse_sound_speed_km_per_s": 2.84, "mean_sound_speed_km_per_s": 3.16, "debye_temperature_K": 376, "minimum_lattice_thermal_conductivity_W_per_m_K": 0.96}, "ground_state": {"method": "r²SCAN", "program": "dft", "energy_above_hull_meV_per_atom": 1, "magnetic_order": "none"}, "run_times": {"this_property": ["r²SCAN relaxation in a fixed cell for the elastic constants, 5 runs (22 atoms, 80 k-points): from 18 s (3 steps) to 82 s (6 steps) on 16 vCPUs (AMD EPYC), summing to 5.1 min."]}}